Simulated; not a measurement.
{"series": "Light impurities in Ti₅Si₃, at Si vacancies", "what_changes": "the guest", "about": "These values are gathered from the members' own records, and the series may have further members that aren't given here. A pair of members is compared in the methods that have both. The methods disagree on it if two put it in opposite orders, each by more than any stated margin, and it's otherwise too close to tell if one is within that margin. Signs are counted likewise. A percentage is null where the mean size is within the margin. Agreement between methods doesn't show that they're right.", "quantities": [{"quantity": "the static solution energy from the guest's element, with the removed atom going to its own pure element, in eV", "methods_and_checks": ["Calculated in VASP, in an ideal crystal, at r²SCAN's structures, which began from learned potentials' searches. The other methods are single points. We found no sound measurement for this sort of guest and host, so these values are unchecked."], "members": [{"member": "H", "note": "The guest's element is taken as H₂ gas.", "r²SCAN": 3.06, "r²SCAN+rVV10": 3.12, "PBEsol": 3.09, "RPBE": 2.97}, {"member": "He", "note": "The guest's element is taken as He gas.", "r²SCAN": 5.39, "r²SCAN+rVV10": 5.47, "PBEsol": 5.36, "RPBE": 5.23}, {"member": "B", "note": "The guest's element is taken as α-rhombohedral B.", "r²SCAN": 1.23, "r²SCAN+rVV10": 1.25, "PBEsol": 1.35, "RPBE": 1.21}, {"member": "C", "note": "The guest's element is taken as diamond, which is not its standard state.", "r²SCAN": 1.79, "r²SCAN+rVV10": 1.86, "PBEsol": 1.94, "RPBE": 1.7}, {"member": "N", "note": "The guest's element is taken as N₂ gas. The guest is hardly bound, or repelled, at the places tried near that vacancy, and one further off may bind it more.", "r²SCAN": 1.13, "r²SCAN+rVV10": 1.04, "PBEsol": 1.07, "RPBE": 1.53}, {"member": "O", "note": "The guest's element is taken as O₂ gas. The guest is hardly bound, or repelled, at the places tried near that vacancy, and one further off may bind it more.", "r²SCAN": -0.87, "r²SCAN+rVV10": -0.89, "PBEsol": -0.71, "RPBE": -0.5}, {"member": "F", "note": "The guest's element is taken as F₂ gas.", "r²SCAN": -0.32, "r²SCAN+rVV10": -0.31, "PBEsol": 0.04, "RPBE": 0.06}, {"member": "P", "note": "The guest's element is taken as P₂ gas, which is not its standard state.", "r²SCAN": -2.09, "r²SCAN+rVV10": -2.27, "PBEsol": -2.23, "RPBE": -1.6}, {"member": "S", "note": "The guest's element is taken as S₂ gas, which is not its standard state.", "r²SCAN": -1.45, "r²SCAN+rVV10": -1.64, "PBEsol": -1.67, "RPBE": -0.92}, {"member": "Cl", "note": "The guest's element is taken as Cl₂ gas.", "r²SCAN": 1.38, "r²SCAN+rVV10": 1.22, "PBEsol": 1.28, "RPBE": 1.9}, {"member": "Ar", "note": "The guest's element is taken as Ar gas.", "r²SCAN": 8.15, "r²SCAN+rVV10": 8.05, "PBEsol": 7.81, "RPBE": 8.25}, {"member": "Br", "note": "The guest's element is taken as Br₂ gas, which is not its standard state.", "r²SCAN": 1.85, "r²SCAN+rVV10": 1.67, "PBEsol": 1.61, "RPBE": 2.33}, {"member": "I", "note": "The guest's element is taken as I₂ gas, which is not its standard state.", "r²SCAN": 2.67, "r²SCAN+rVV10": 2.44, "PBEsol": 2.24, "RPBE": 3.02}], "agreement": {"margin": 0.03, "all methods": {"on_each_member's_sign": {"agree": 12, "disagree": 1}, "on_each_pair's_order": {"agree": 73, "disagree": 5}}, "r²SCAN+rVV10 against r²SCAN": {"on_each_member's_sign": {"agree": 13, "disagree": 0}, "on_each_pair's_order": {"agree": 76, "disagree": 1, "too_close_to_tell": 1}, "mean_difference": -0.07, "mean_absolute_difference_as_percent_of_the_mean_size": 4.4, "mean_absolute_difference_in_changes_between_members_as_percent_of_their_mean_size": 4.2}, "PBEsol against r²SCAN": {"on_each_member's_sign": {"agree": 12, "disagree": 1}, "on_each_pair's_order": {"agree": 76, "disagree": 2}, "mean_difference": -0.0569, "mean_absolute_difference_as_percent_of_the_mean_size": 7.6, "mean_absolute_difference_in_changes_between_members_as_percent_of_their_mean_size": 8.4}, "RPBE against r²SCAN": {"on_each_member's_sign": {"agree": 12, "disagree": 1}, "on_each_pair's_order": {"agree": 75, "disagree": 3}, "mean_difference": 0.251, "mean_absolute_difference_as_percent_of_the_mean_size": 12.7, "mean_absolute_difference_in_changes_between_members_as_percent_of_their_mean_size": 9.5}}}, {"quantity": "the static binding energy of an interstitial guest to the vacancy, positive where they attract, in eV", "methods_and_checks": ["Calculated in VASP, in an ideal crystal, at r²SCAN's structures, which began from learned potentials' searches. The other methods are single points. We found no sound measurement for this sort of guest and host, so these values are unchecked."], "members": [{"member": "H", "r²SCAN": 0.4, "r²SCAN+rVV10": 0.4, "PBEsol": 0.34, "RPBE": 0.39}, {"member": "He", "r²SCAN": 0.96, "r²SCAN+rVV10": 0.96, "PBEsol": 0.9, "RPBE": 0.9}, {"member": "B", "r²SCAN": 1.78, "r²SCAN+rVV10": 1.83, "PBEsol": 1.71, "RPBE": 1.53}, {"member": "C", "r²SCAN": 0.28, "r²SCAN+rVV10": 0.27, "PBEsol": 0.23, "RPBE": 0.24}, {"member": "N", "note": "The guest is hardly bound, or repelled, at the places tried near that vacancy, and one further off may bind it more.", "r²SCAN": -0.92, "r²SCAN+rVV10": -0.92, "PBEsol": -0.96, "RPBE": -0.91}, {"member": "O", "note": "The guest is hardly bound, or repelled, at the places tried near that vacancy, and one further off may bind it more.", "r²SCAN": -0.75, "r²SCAN+rVV10": -0.79, "PBEsol": -0.82, "RPBE": -0.6}, {"member": "F", "r²SCAN": 0.16, "r²SCAN+rVV10": 0.14, "PBEsol": 0.19, "RPBE": 0.26}, {"member": "P", "r²SCAN": 2.88, "r²SCAN+rVV10": 2.94, "PBEsol": 2.77, "RPBE": 2.54}, {"member": "S", "r²SCAN": 1.8, "r²SCAN+rVV10": 1.85, "PBEsol": 1.73, "RPBE": 1.52}, {"member": "Cl", "r²SCAN": 0.95, "r²SCAN+rVV10": 0.99, "PBEsol": 0.91, "RPBE": 0.8}, {"member": "Ar", "r²SCAN": 0.8, "r²SCAN+rVV10": 0.8, "PBEsol": 0.82, "RPBE": 0.87}, {"member": "Br", "r²SCAN": 2.0, "r²SCAN+rVV10": 2.06, "PBEsol": 1.94, "RPBE": 1.73}, {"member": "I", "r²SCAN": 3.61, "r²SCAN+rVV10": 3.69, "PBEsol": 3.47, "RPBE": 3.16}], "agreement": {"margin": 0.03, "all methods": {"on_each_member's_sign": {"agree": 13, "disagree": 0}, "on_each_pair's_order": {"agree": 73, "disagree": 1, "too_close_to_tell": 4}}, "r²SCAN+rVV10 against r²SCAN": {"on_each_member's_sign": {"agree": 13, "disagree": 0}, "on_each_pair's_order": {"agree": 76, "disagree": 0, "too_close_to_tell": 2}, "mean_difference": 0.0208, "mean_absolute_difference_as_percent_of_the_mean_size": 2.4, "mean_absolute_difference_in_changes_between_members_as_percent_of_their_mean_size": 2.8}, "PBEsol against r²SCAN": {"on_each_member's_sign": {"agree": 13, "disagree": 0}, "on_each_pair's_order": {"agree": 76, "disagree": 0, "too_close_to_tell": 2}, "mean_difference": -0.0554, "mean_absolute_difference_as_percent_of_the_mean_size": 4.7, "mean_absolute_difference_in_changes_between_members_as_percent_of_their_mean_size": 3.2}, "RPBE against r²SCAN": {"on_each_member's_sign": {"agree": 13, "disagree": 0}, "on_each_pair's_order": {"agree": 73, "disagree": 1, "too_close_to_tell": 4}, "mean_difference": -0.117, "mean_absolute_difference_as_percent_of_the_mean_size": 12.6, "mean_absolute_difference_in_changes_between_members_as_percent_of_their_mean_size": 14.3}}}]}